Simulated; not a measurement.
{"formula": "Pd2AsO4", "space_group": "P-1", "property": "plasma frequency and Fermi velocity", "method": {"name": "r²SCAN", "program": "The DFT code and BoltzTraP2 26.3.1", "known_error": "In our tests on 28 metals, its plasma frequencies missed the measured ones by 13% in the median and were mostly too high, most of all in the magnets Fe and FeSn, at 1.7 and 2.6 times the measured."}, "notes": ["BoltzTraP2 interpolated the bands from 1668 irreducible k-points. The sums over the Fermi surface are at 300 K, without spin–orbit coupling. The plasma frequency is Drude's, unscreened. All electrons are taken to have one mean free path λ, which isn't calculated. Correlations that make electrons heavier are left out.", "These are the figures of the magnetic order that is given, and can change much with that order.", "The remaining notes are on the crystal's structure and ground state.", "Without a U, r²SCAN can turn an insulating oxide or halide with moments into a metal.", "r²SCAN can give a metal moments that are too large, or that the real one lacks, and can choose the wrong order."], "caution": "Some of these results are doubtful; see the notes after them.", "values": {"plasma_frequency_eV": 1.82, "rms_fermi_velocity_1e5_m_per_s": 2.41, "resistivity_times_mean_free_path_1e-16_ohm_m2": 50.9, "lowest_plasma_frequency_eV": 0.53, "highest_plasma_frequency_eV": 3.03, "resistivity_times_mean_free_path_along_best_axis_1e-16_ohm_m2": 22.5, "resistivity_times_mean_free_path_along_worst_axis_1e-16_ohm_m2": 191, "spin_polarisation_of_current_percent": -34}, "structure": {"cell": {"a": 5.491, "b": 6.173, "c": 6.673, "alpha": 115.12, "beta": 98.34, "gamma": 108.93}, "sites": [["Pd", "1a", 0, 0, 0], ["Pd", "1b", 0, 0, 0.5], ["Pd", "1c", 0, 0.5, 0], ["Pd", "1e", 0.5, 0.5, 0], ["As", "2i", 0.3388, 0.6803, 0.6888], ["O", "2i", 0.0377, 0.6383, 0.7728], ["O", "2i", 0.1223, 0.8869, 0.2245], ["O", "2i", 0.3273, 0.3627, 0.6542], ["O", "2i", 0.4016, 0.1729, 0.02]], "relaxed_in": "r²SCAN", "starting_structure": "a guess, made by putting other elements into another crystal's structure, and relaxing or resizing it with learned potentials"}, "ground_state": {"method": "r²SCAN", "program": "dft", "energy_above_hull_meV_per_atom": 135, "magnetic_order": "ferromagnetic", "kind_of_order_is_decided_in_this_method": false}, "notes_on_the_results": {"notes": ["The plasma frequency is 3.03 eV along a, 0.70 at 21° from [111] and 0.53 at 9° from [01−1], with a root mean square of 1.82.", "The resistivity times λ is 22.5 × 10⁻¹⁶ Ω m² at 6° from a, 108 at 17° from [111] and 191 at 5° from [01−1], with a harmonic mean of 50.9.", "The mean plasma frequency is 1.05 eV for the majority spin and 1.49 eV for the minority spin, which add in squares. In these sums the two spins have 0.25 and 0.03 states per eV and atom, with root-mean-square velocities of 1.47 and 5.82 × 10⁵ m/s. With one relaxation time, the current's spin polarisation is 34%, in favour of the minority spin.", "Its free electrons move almost only along one direction. Such a metal often opens a gap by a Peierls distortion, which needs a larger cell or less symmetry than the relaxation allows.", "The remaining notes are on the crystal's structure and ground state.", "The magnetic order is undecided, since the lowest states are too close to rank with confidence."]}, "run_times": {"this_property": ["r²SCAN single point with band energies, 7 runs (14 atoms, 720 k-points, spin-polarised): from 72 s (bands at 556 k-points) to 87 s (bands at 604 k-points) on 16 vCPUs (AMD EPYC), summing to 9.1 min.", "BoltzTraP2, band interpolation and Boltzmann transport, 3 runs (14 atoms, 5 bands): from 3 s (221 irreducible k-points) to 9 s (1,668 irreducible k-points) on 4 vCPUs (Intel Xeon), summing to 15 s.", "Together these used 2.4 vCPU-hours."]}}